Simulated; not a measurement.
{"formula": "ThPa3O8", "space_group": "R-3m", "property": "orbital make-up of the electronic states", "method": {"name": "r²SCAN, with Löwdin's projections of the states", "program": "our DFT code", "known_error": "In our tests on 61 crystals, our DFT code and VASP agreed within 0.05 eV on a centre and 1 point on a share nine times in ten, but another choice of orbitals often changes a share by 10 to 60% of itself, and typically moves a centre by 0.1 eV, or by 0.3 for an early metal's d and 0.7 for a metal's p."}, "notes": ["Our DFT code projects the states on free atoms' orbitals, made orthogonal by Löwdin's method, and our own script averages over energy, so counts and shares are approximate.", "A shell's centre is the mean energy of the middle 80% of its filled states, over all its element's atoms, and its marks are the means around their 10% and 90% points. Its count includes its share of the bonds, so a formally empty shell has one too.", "What a shell has below the lowest energy that is counted, as in the 2s bands of N, O and F, is left out, so its count can be short.", "Energies are from the Fermi level, and states are counted down to −12 eV. A shell may have gaps between its marks, so its centre is a mean and needn't be a level. Weight in a distant band can pull a mark far out, and the centre too.", "In reality the 5f states of Pa are much changed by spin–orbit coupling and by correlation, which are left out, so their figures are only a rough guide.", "Densities of states are of both spins, and are converged to about 5%, except beside narrow peaks and in dips. Those at the Fermi level are averaged over about 0.1 eV, so beside a steep edge they take in its tail.", "The rest of the states lies in shells that aren't named, such as most elements' outer s, or in no orbital, as between the atoms. Most metals' empty p shells aren't projected on, so their neighbours' counts and shares take in part of that weight.", "The d shells of Th and Pa are wide enough to take in part of the neighbours' states, so their weight in the filled states and at the Fermi level can be too high.", "The f shell of Th is empty in the free atom, so its count is mixed in from other states, and its weight in the filled states and at the Fermi level depends much on the projection.", "These states are calculated without spin–orbit coupling, which would split Th 5f and Th 6d.", "The remaining notes are on the crystal's structure and ground state.", "Few compounds of Pa have been made, so a missing competing phase is likelier than usual.", "A partly filled 5f shell has several states in r²SCAN, and a calculation can end in one that is up to 0.1 eV per atom above the lowest, with another gap and another ranking of the magnetic orders.", "r²SCAN can give a metal moments that are too large, or that the real one lacks, and can choose the wrong order."], "caution": "The crystal's structure or ground state is in some doubt; see the notes after the results.", "structure": {"cell": {"a": 3.89, "c": 38.158}, "sites": [["Th", "3a", 0, 0, 0], ["Pa", "3b", 0, 0, 0.5], ["Pa", "6c", 0, 0, 0.2491], ["O", "6c", 0, 0, 0.0643], ["O", "6c", 0, 0, 0.1876], ["O", "6c", 0, 0, 0.3114], ["O", "6c", 0, 0, 0.4379]], "relaxed_in": "r²SCAN", "starting_structure": "a guess, made by putting other elements into another crystal's structure, and relaxing or resizing it with learned potentials"}, "values": {"filled_shells": {"Th 6d": {"electrons_per_atom": 1.3, "centre_eV": -6.92, "lower_mark_eV": -8.0, "upper_mark_eV": -5.2}, "Th 5f": {"electrons_per_atom": 0.7, "centre_eV": -5.59, "lower_mark_eV": -7.1, "upper_mark_eV": -3.3}, "Pa 6d": {"electrons_per_atom": 1.4, "centre_eV": -7.07, "lower_mark_eV": -8.1, "upper_mark_eV": -4.7}, "Pa 5f": {"electrons_per_atom": 1.7, "centre_eV": -2.96, "lower_mark_eV": -6.7, "upper_mark_eV": -0.1}, "O 2p": {"electrons_per_atom": 4.6, "centre_eV": -6.16, "lower_mark_eV": -7.7, "upper_mark_eV": -4.9}}, "states_at_the_fermi_level_per_eV_per_atom": 0.44, "mean_states_per_eV_per_atom_in_ranges_from_the_fermi_level": {"−1.5 to 0 eV": 0.17, "−0.3 to 0 eV": 0.35, "0 to 0.3 eV": 0.9, "0 to 1.5 eV": 1.77}, "shares_at_the_fermi_level_percent": {"Pa 5f": 91, "O 2p": 3, "Pa 6d": 3, "Th 5f": 1, "Th 6d": 1, "the rest": 1}, "states_at_the_fermi_level_per_eV_per_atom_of_its_element": {"Th 6d": 0.052, "Th 5f": 0.079, "Pa 6d": 0.05, "Pa 5f": 1.61, "O 2p": 0.021}}, "ground_state": {"method": "r²SCAN", "program": "our DFT code", "energy_above_hull_meV_per_atom": 14, "magnetic_order": "ferromagnetic", "kind_of_order_is_decided_in_this_method": false}, "notes_on_the_results": {"notes": ["Within 1.5 eV of the Fermi level the density of states, per eV and atom and averaged over about 0.1 eV, is highest (3.10) at +1.05 eV. It stays above half of that from +0.53 to +1.48 eV. Unaveraged, it is under 0.002, as in a gap or a very light band, from about −4.48 to −0.63 eV.", "The remaining notes are on the crystal's structure and ground state.", "The ground state's moments on protactinium are the spins alone, without the orbital moments that spin–orbit coupling brings. The real moments on protactinium, and their order, may be quite different, or they may vanish.", "The magnetic order is undecided, since the lowest states are too close to rank with confidence.", "r²SCAN puts the filled 5f levels of protactinium too high and the empty ones too low, which can close a gap, and then makes its magnetic order unreliable. Such salts are usually insulators, so the real crystal may well have a gap.", "Spin–orbit coupling takes the ground state's density of states at the Fermi level from 0.44 to 0.77 per eV per atom. So large a change may come from a sharp peak, and is then unreliable.", "Spin–orbit coupling takes the ground state's largest spin moment from 0.72 to 0.39 μB."]}, "run_times": {"this_property": ["Our DFT code, r²SCAN single point with density of states (12 atoms, 11×11×11 k-mesh, 20×20×20 k-mesh for the density of states, spin-polarised): 4.7 min on 16 vCPUs (Intel Xeon)."]}}